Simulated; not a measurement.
{"material": "P-6m2 MoP(10-10) on P-42₁m AgYTe₂(001)", "family": "metals on semiconductors and insulators", "design": {"substrate": "AgYTe2", "film": "MoP", "fit": 1}, "method": "One abrupt interface between two stoichiometric slabs in vacuum, at 0 K, with the film strained to the substrate. Indices are on the axes of each space group's standard setting. Each crystal was relaxed beforehand in r²SCAN+rVV10 in VASP. The learned potential PET-MAD ranked its faces and endings, and with D3 chose the arrangement, and but for magnetic metals and some other magnets set the film's thinning and inner displacements and each slab's far face, which DFT holds as they are. r²SCAN+rVV10 in our DFT code (PAW, 480 eV, dipole correction) relaxed up to 6 Å on each side of the interface, and the same atoms of each slab alone, for up to three pairs of endings. The values are those of the pair with the highest work of separation less the cost of its two cuts, which is the potential's less what the bare slabs gain in DFT. Band edges are those of the unstrained bulk crystals in HSE06, plus any spin–orbit shift from r²SCAN in VASP, lined up by the atoms' potentials in each slab's middle, and followed to the interface along any field there.", "check_against_measurements": {"summary": "The barriers were compared with published measurements on 249 pairs, whatever face was measured and with a pair's two barriers related by its measured gap, and were 0.45 eV off for electrons and 0.53 for holes (root mean square), with the largest misses on wide gaps. Their differences between two substrates under one metal beat predicting none, though for electrons only narrowly without the gaps of over 5 eV, but those between two metals on one substrate didn't: they were 0.44 eV off against 0.38, though 70% of those measured at 0.2 eV or more had the right sign. The works were compared with those of 62 pairs, mostly from liquid drops on ceramics or glass and then raised by 28% (the median by which the solid metals' calculated surface energies exceed their liquids' measured surface tensions), and were 0.76 J/m² too high on average, most of all on nitrides, SiC and diamond, and their differences were worse than predicting none (1.04 against 0.54 J/m²). The dipole is unchecked. Where two metals' barriers were calculated to differ by 0.65 eV or more, the measured difference was typically a third of that, so a ranking of metals is the calculation's, and may not hold in real contacts. The 25 electron barriers that were calculated at 0.6 eV or less, with 1.5 eV or more for holes, were 0.5 eV too low on average. About a fifth of the library was added after this comparison: most of its magnets, ordered alloys and semimetals, every crystal of over 24 atoms, and those with Pr, Nd or a noble gas. Eleven electron barriers with those metals, seven of them Cr's, were then 0.77 eV off, or 0.43 without Cr on BN, which was 2.2 eV too low. Three more were stopped unfinished.", "properties": {"electron barrier": {"bar": "missed, with an error in a change of substrate of 0.63 eV, against a bar of 0.40 and 1.31 for predicting no change", "least_change_taken_as_resolved": "0.65 eV"}, "hole barrier": {"bar": "missed, with an error in a change of substrate of 0.80 eV, against a bar of 0.40 and 1.71 for predicting no change", "least_change_taken_as_resolved": "0.8 eV"}}, "failed": {"a barrier's change between two metals on one substrate": "an error of 0.44 eV, against a bar of 0.40 and 0.38 for predicting no change", "work of separation": "an error in a change of 1.04 J/m², against a bar of 0.45 and 0.54 for predicting no change"}}, "known_limit": "Against measurements of liquid metals on crystals with a gap, this method's works of separation did worse than predicting no change. They are those of ideal, clean faces, and can be many times the measured ones, above all on diamond, SiC and nitrides.", "warnings": ["Nothing tests how far the two crystals would react in time, or whether this interface could be grown. Other faces, endings or oxygen contents can give very different values."], "substrate": {"formula": "AgYTe2", "space_group": "P-42_1m", "lattice_lengths_A": [7.124, 7.124, 4.634], "face": "(001)", "cells_in_the_ending": 1, "outer_planes_before_relaxing": "Te₂, Y at 0.4 Å, Ag₂ at 1.3 Å, Y at 2.3 Å", "on_the_relaxed_bare_face": "each element's outermost atom lies at a depth of 0.0 Å for Te, 0.9 Å for Y and 1.4 Å for Ag", "hse06_gap_eV": 1.44, "r2scan_rvv10_gap_without_spin_orbit_coupling_eV": 1.08, "spin_orbit_coupling_included": true, "bare_ionisation_energy_eV": 5.09, "bare_electron_affinity_eV": 3.65}, "film": {"formula": "MoP", "space_group": "P-6m2", "lattice_lengths_A": [3.229, 3.229, 3.18], "face": "(10-10)", "cells_in_the_ending": 1, "outer_planes_before_relaxing": "P, Mo at 0.9 Å, P at 2.8 Å", "on_the_relaxed_bare_face": "each element's outermost atom lies at a depth of 0.0 Å for P and 1.0 Å for Mo", "note": "The lattice lengths are the unstrained crystal's, and the bare levels the strained film's.", "bare_work_function_eV": 5.4}, "fit": "5 cells of MoP(10-10) on 1 of AgYTe₂(001), with [2-423] along [100], in 50.8 Å² and 90 atoms; the film is strained by +0.2% and −1.3% in the plane and +0.3% along its normal", "values": {"electron_barrier_eV": 0.89, "hole_barrier_eV": 0.55, "work_of_separation_J_per_m2": 0.74, "shortest_distance_across_A": 2.62, "interface_dipole_eV": 0.86}, "standard_errors": {}, "definitions": {"electron_barrier_eV": "The substrate's conduction edge less the Fermi level.", "hole_barrier_eV": "The Fermi level less the substrate's valence edge.", "work_of_separation_J_per_m2": "The energy to part the interface into two relaxed slabs, with the film still strained.", "shortest_distance_across_A": "The shortest distance between an atom of the substrate and one of the film.", "interface_dipole_eV": "How far joining raises the film's levels against the substrate's, from where a common vacuum level puts them."}, "search": ["the learned potential PET-MAD, with D3's dispersion, relaxed 32 placings, and has a work of separation of 1.20 J/m² for this one", "AgYTe₂ ends, before relaxing and in one cell of its face, in Te₂, Y at 0.4 Å, Ag₂ at 1.3 Å, Y at 2.3 Å", "MoP ends, before relaxing and in one cell of its face, in P, Mo at 0.9 Å, P at 2.8 Å"], "other_endings": [], "bonding": "shortest distance across 2.62 Å (P–Te, the film's atom first); contacts within 1.17 times their covalent radii and 0.7 Å of both atoms' shortest: P–Te 3.9 per nm² at 2.62 Å, P–Ag 2.0 per nm² at 2.67 Å, P–Y 3.9 per nm² at 2.81 Å", "structure": {"cell_A": [[7.124, 0.0, 0.0], [0.0, 7.124, 0.0], [0.0, 0.0, 50.4]], "symbols": "Te Te Y Ag Ag Y Te Te Te Te Y Ag Ag Y Te Te Te Te Y Ag Ag Y Te Te Te Te Y Ag Ag Y Te Te Te Te Y Ag Ag Y Te Te Mo P Mo P Mo P Mo P Mo P Mo P Mo P Mo P Mo P Mo P Mo P Mo P Mo P Mo P Mo P Mo P Mo P Mo P Mo P Mo P Mo P Mo P Mo P Mo P Mo P", "substrate_atoms": 40, "positions_from_the_learned_potential_A": [[2.02, 1.55, 7.49], [5.11, 5.59, 7.49], [7.12, 3.57, 8.35], [0.0, 0.0, 8.85], [3.56, 3.57, 8.84], [3.56, 0.0, 9.65], [1.51, 5.08, 10.32], [5.61, 2.05, 10.31], [2.12, 1.44, 12.18], [5.0, 5.68, 12.18], [0.0, 3.56, 12.57], [0.0, 0.0, 13.51], [3.56, 3.56, 13.51], [3.56, 0.0, 14.44], [1.44, 5.0, 14.83], [5.68, 2.12, 14.83], [2.12, 1.44, 16.82], [5.0, 5.68, 16.82], [0.0, 3.56, 17.2], [0.0, 0.0, 18.14], [3.56, 3.56, 18.14], [3.56, 0.0, 19.08], [1.44, 5.0, 19.46], [5.68, 2.12, 19.46], [2.12, 1.44, 21.45], [5.0, 5.68, 21.45], [0.0, 3.56, 21.84], [0.0, 0.0, 22.77], [3.56, 3.56, 22.77], [3.56, 0.0, 23.71], [1.47, 5.02, 24.03], [5.65, 2.11, 24.03], [2.03, 1.27, 26.17], [5.13, 5.86, 26.16], [7.12, 3.55, 26.24], [0.05, 0.02, 28.21], [3.57, 3.58, 26.74], [3.57, 7.1, 28.59], [1.59, 4.79, 28.41], [5.53, 2.3, 28.41], [0.72, 2.12, 42.91], [1.43, 4.25, 42.19], [2.14, 2.83, 40.29], [2.86, 4.97, 39.36], [0.72, 2.12, 37.49], [1.44, 4.25, 36.55], [2.15, 2.83, 34.7], [2.86, 4.97, 33.78], [3.57, 3.54, 31.98], [1.44, 4.25, 31.0], [4.99, 0.69, 42.91], [5.7, 2.83, 42.19], [6.42, 1.41, 40.29], [0.01, 3.54, 39.36], [5.0, 0.69, 37.49], [5.71, 2.83, 36.55], [6.42, 1.4, 34.7], [0.01, 3.54, 33.78], [0.72, 2.12, 31.97], [5.71, 2.83, 31.0], [2.14, 6.39, 42.91], [2.85, 1.4, 42.19], [3.57, 7.11, 40.29], [4.28, 2.12, 39.36], [2.15, 6.39, 37.49], [2.86, 1.4, 36.55], [3.57, 7.1, 34.7], [4.28, 2.11, 33.77], [4.99, 0.68, 31.98], [2.86, 1.4, 30.87], [6.42, 4.97, 42.91], [0.0, 7.1, 42.19], [0.72, 5.68, 40.29], [1.43, 0.69, 39.36], [6.42, 4.97, 37.49], [0.01, 7.1, 36.55], [0.72, 5.68, 34.7], [1.44, 0.69, 33.77], [2.16, 6.4, 31.98], [0.01, 7.1, 30.88], [3.57, 3.54, 42.91], [4.28, 5.68, 42.19], [4.99, 4.26, 40.29], [5.71, 6.39, 39.36], [3.57, 3.54, 37.49], [4.29, 5.68, 36.55], [5.0, 4.25, 34.7], [5.71, 6.38, 33.77], [6.43, 4.96, 31.97], [4.29, 5.68, 30.87]], "relaxed_positions_A": [[2.02, 1.55, 7.49], [5.11, 5.59, 7.49], [7.12, 3.57, 8.35], [0.0, 0.0, 8.85], [3.56, 3.57, 8.84], [3.56, 0.0, 9.65], [1.51, 5.08, 10.32], [5.61, 2.05, 10.31], [2.12, 1.44, 12.18], [5.0, 5.68, 12.18], [0.0, 3.56, 12.57], [0.0, 0.0, 13.51], [3.56, 3.56, 13.51], [3.56, 0.0, 14.44], [1.44, 5.0, 14.83], [5.68, 2.12, 14.83], [2.12, 1.44, 16.82], [5.0, 5.68, 16.82], [0.0, 3.56, 17.2], [0.0, 0.0, 18.14], [3.56, 3.56, 18.14], [3.56, 0.0, 19.08], [1.44, 5.0, 19.46], [5.68, 2.12, 19.46], [2.12, 1.44, 21.45], [5.0, 5.68, 21.45], [0.0, 3.56, 21.84], [0.0, 0.0, 22.77], [3.56, 3.56, 22.77], [3.56, 0.0, 23.71], [1.48, 5.0, 24.05], [5.65, 2.12, 24.04], [2.0, 1.25, 26.16], [5.15, 5.87, 26.15], [7.13, 3.55, 26.28], [0.02, 0.01, 28.18], [3.57, 3.57, 26.66], [3.58, 7.11, 28.54], [1.64, 4.75, 28.42], [5.49, 2.36, 28.42], [0.72, 2.12, 42.97], [1.43, 4.26, 42.25], [2.14, 2.84, 40.35], [2.86, 4.97, 39.42], [0.72, 2.12, 37.55], [1.44, 4.26, 36.61], [2.15, 2.83, 34.76], [2.87, 4.97, 33.82], [3.57, 3.55, 31.99], [1.44, 4.27, 30.99], [4.99, 0.7, 42.97], [5.7, 2.83, 42.25], [6.42, 1.41, 40.35], [0.01, 3.55, 39.42], [5.0, 0.7, 37.55], [5.71, 2.83, 36.61], [6.42, 1.41, 34.75], [0.01, 3.55, 33.8], [0.72, 2.11, 31.99], [5.7, 2.82, 30.99], [2.14, 6.4, 42.97], [2.85, 1.41, 42.25], [3.57, 7.11, 40.35], [4.28, 2.12, 39.42], [2.15, 6.4, 37.55], [2.86, 1.41, 36.61], [3.57, 7.11, 34.76], [4.28, 2.12, 33.82], [4.98, 0.68, 32.01], [2.86, 1.4, 30.86], [6.42, 4.97, 42.97], [0.0, 7.11, 42.25], [0.72, 5.69, 40.35], [1.43, 0.7, 39.42], [6.42, 4.97, 37.55], [0.01, 7.11, 36.61], [0.72, 5.68, 34.75], [1.43, 0.69, 33.82], [2.16, 6.41, 32.01], [0.01, 7.11, 30.85], [3.57, 3.55, 42.97], [4.28, 5.68, 42.25], [4.99, 4.26, 40.35], [5.71, 6.4, 39.42], [3.57, 3.55, 37.55], [4.29, 5.68, 36.61], [5.0, 4.26, 34.76], [5.71, 6.4, 33.82], [6.43, 4.98, 31.99], [4.29, 5.68, 30.86]], "largest_force_eV_per_A": 0.029}, "run_times": ["structure search with the learned potential PET-MAD and D3 (90 atoms): 125 s on 16 vCPUs (Intel Xeon).", "r²SCAN+rVV10 potentials and edges of a bulk crystal in our DFT code (8 atoms): 6 s on 16 vCPUs (AMD EPYC).", "HSE06 band edges of a bulk crystal in our DFT code (8 atoms): 19 s on 16 vCPUs (AMD EPYC).", "r²SCAN+rVV10 relaxation of a slab in our DFT code, 3 runs (40 to 90 atoms): 94 to 104 s each on 16 vCPUs (AMD EPYC, Intel Xeon).", "r²SCAN+rVV10 single point of a slab in our DFT code, 3 runs (40 to 90 atoms): 96 to 335 s each on 16 vCPUs (Intel Xeon)."]}